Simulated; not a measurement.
{"series": "The 180° wall on (100), with the tetragonal pattern kept and the polar layers in register, moving so that each oxygen stays within its own tetrahedron of cations, with a vacancy of O, with a charge of +2, at (0.25, 0.75, 0.25) of the non-polar parent's cell, in a supercell of 192 sites", "what_changes": "the crystal", "about": "These values are gathered from the members' own records, and the series may have further members that aren't given here. A pair of members is compared in the methods that have both. The methods disagree on it if two put it in opposite orders, each by more than any stated margin, and it's otherwise too close to tell if one is within that margin. Signs are counted likewise. A percentage is null where the mean size is within the margin. Agreement between methods doesn't show that they're right.", "quantities": [{"quantity": "the defect's binding energy to the wall, in eV", "methods_and_checks": ["Plane-wave PAW DFT at 0 K in the DFT code. The structures are r²SCAN+rVV10's, and the other methods are single points on those, scaled to their own lattices. No measured binding energy was found. In cells of 1.5 to 2.25 times the area, those of 54 cases in wurtzites changed on average by 7% of their mean size (one more took another form), three in PbTiO₃ by 27% and nine in HfO₂ by 23%."], "members": [{"member": "HfO₂", "note": "In 1 of the 7 relaxed structures, which are marked below, a host atom lies over 1 Å from its place in the clean cell, so the defect has changed its form there. Any value that rests on them includes that change, which in so narrow a cell can take in a whole layer of oxygen. Such a layer can be half reversed, so the wall's stated distances are then only nominal, a lower form at one place may have been refused as another's, and one step's barrier isn't like for like with other defects'. From 4 of its places all or part of the flat wall leant or moved, as it relaxed or in the search for lower forms. A free wall's step shifts one domain by 0.7 Å against the other. The fixed cell hinders that, which favours places midway through a step. The clean barrier in this cell is 12% below that of the same wall in its narrowest cell, for equal areas. At its lowest place the wall is partway through a step. Holding it there costs more for a larger area, so the binding depends on the defects' spacing.", "r²SCAN+rVV10": 0.691, "r²SCAN": 0.584, "PBEsol": 0.565, "LDA": 0.649, "HSE06": 0.523}, {"member": "Hf₀.₅Zr₀.₅O₂ (ordered, in planes that alternate along c)", "note": "In 1 of the 7 relaxed structures, which are marked below, a host atom lies over 1 Å from its place in the clean cell, so the defect has changed its form there. Any value that rests on them includes that change, which in so narrow a cell can take in a whole layer of oxygen. Such a layer can be half reversed, so the wall's stated distances are then only nominal, a lower form at one place may have been refused as another's, and one step's barrier isn't like for like with other defects'. The potential steps by 0.03 V at the wall, and the periodic cell distorts that, which can move this charged defect's energies by about 0.03 eV. From 3 of its places all or part of the flat wall leant or moved, as it relaxed or in the search for lower forms. A free wall's step shifts one domain by 0.6 Å against the other. The fixed cell hinders that, which favours places midway through a step. The clean barrier in this cell is 11% below that of the same wall in its narrowest cell, for equal areas.", "r²SCAN+rVV10": 0.857, "r²SCAN": 0.75, "PBEsol": 0.701, "LDA": 0.774, "HSE06": 0.659}, {"member": "ZrO₂", "note": "In 2 of the 6 relaxed structures, which are marked below, a host atom lies over 1 Å from its place in the clean cell, so the defect has changed its form there. Any value that rests on them includes that change, which in so narrow a cell can take in a whole layer of oxygen. Such a layer can be half reversed, so the wall's stated distances are then only nominal, a lower form at one place may have been refused as another's, and one step's barrier isn't like for like with other defects'. At 5 of its places the flat wall was no minimum, and all or part of it moved with no barrier. A free wall's step shifts one domain by 0.6 Å against the other. The fixed cell hinders that, which favours places midway through a step. The clean barrier in this cell is 16% below that of the same wall in its narrowest cell, for equal areas.", "r²SCAN+rVV10": 0.603, "r²SCAN": 0.51, "PBEsol": 0.494, "LDA": 0.566, "HSE06": 0.441}], "agreement": {"margin": 0.02, "all methods": {"on_each_member's_sign": {"agree": 3, "disagree": 0}, "on_each_pair's_order": {"agree": 3, "disagree": 0}}, "r²SCAN against r²SCAN+rVV10": {"on_each_member's_sign": {"agree": 3, "disagree": 0}, "on_each_pair's_order": {"agree": 3, "disagree": 0}, "mean_difference": -0.102, "mean_absolute_difference_as_percent_of_the_mean_size": 14.3, "mean_absolute_difference_in_changes_between_members_as_percent_of_their_mean_size": 5.5}, "PBEsol against r²SCAN+rVV10": {"on_each_member's_sign": {"agree": 3, "disagree": 0}, "on_each_pair's_order": {"agree": 3, "disagree": 0}, "mean_difference": -0.13, "mean_absolute_difference_as_percent_of_the_mean_size": 18.2, "mean_absolute_difference_in_changes_between_members_as_percent_of_their_mean_size": 18.5}, "LDA against r²SCAN+rVV10": {"on_each_member's_sign": {"agree": 3, "disagree": 0}, "on_each_pair's_order": {"agree": 3, "disagree": 0}, "mean_difference": -0.054, "mean_absolute_difference_as_percent_of_the_mean_size": 7.5, "mean_absolute_difference_in_changes_between_members_as_percent_of_their_mean_size": 18.1}, "HSE06 against r²SCAN+rVV10": {"on_each_member's_sign": {"agree": 3, "disagree": 0}, "on_each_pair's_order": {"agree": 3, "disagree": 0}, "mean_difference": -0.176, "mean_absolute_difference_as_percent_of_the_mean_size": 24.5, "mean_absolute_difference_in_changes_between_members_as_percent_of_their_mean_size": 14.2}}}, {"quantity": "the highest climb to pass the defect, in the harder direction, less the clean wall's barrier, in eV", "methods_and_checks": ["Plane-wave PAW DFT at 0 K in the DFT code. The structures are r²SCAN+rVV10's, and the other methods are single points on those, scaled to their own lattices. These barriers are for a periodic cell, and none has been checked against a measurement. In AlN eight defects' effects on one changed by 100% of their mean size, on average, in a cell of twice the area."], "members": [{"member": "HfO₂", "note": "In 1 of the 7 relaxed structures, which are marked below, a host atom lies over 1 Å from its place in the clean cell, so the defect has changed its form there. Any value that rests on them includes that change, which in so narrow a cell can take in a whole layer of oxygen. Such a layer can be half reversed, so the wall's stated distances are then only nominal, a lower form at one place may have been refused as another's, and one step's barrier isn't like for like with other defects'. From 4 of its places all or part of the flat wall leant or moved, as it relaxed or in the search for lower forms. A free wall's step shifts one domain by 0.7 Å against the other. The fixed cell hinders that, which favours places midway through a step. The clean barrier in this cell is 12% below that of the same wall in its narrowest cell, for equal areas. At its lowest place the wall is partway through a step. Holding it there costs more for a larger area, so the binding depends on the defects' spacing. Band 4 has a well on its way. Between its images the highest climbs, upwards and downwards, are 0.49 and 0.13 eV in r²SCAN+rVV10, while the other values count only its top and its ends. Switching carries the defect along, and a wall that leaves it behind wasn't calculated.", "r²SCAN+rVV10": 0.699, "r²SCAN": 0.592, "PBEsol": 0.572, "LDA": 0.656, "HSE06": 0.531}, {"member": "Hf₀.₅Zr₀.₅O₂ (ordered, in planes that alternate along c)", "note": "In 1 of the 7 relaxed structures, which are marked below, a host atom lies over 1 Å from its place in the clean cell, so the defect has changed its form there. Any value that rests on them includes that change, which in so narrow a cell can take in a whole layer of oxygen. Such a layer can be half reversed, so the wall's stated distances are then only nominal, a lower form at one place may have been refused as another's, and one step's barrier isn't like for like with other defects'. The potential steps by 0.03 V at the wall, and the periodic cell distorts that, which can move this charged defect's energies by about 0.03 eV. From 3 of its places all or part of the flat wall leant or moved, as it relaxed or in the search for lower forms. A free wall's step shifts one domain by 0.6 Å against the other. The fixed cell hinders that, which favours places midway through a step. The clean barrier in this cell is 11% below that of the same wall in its narrowest cell, for equal areas. Band 4 has a well on its way. Between its images the highest climbs, upwards and downwards, are 0.63 and 0.21 eV in r²SCAN+rVV10, while the other values count only its top and its ends. Switching carries the defect along, and a wall that leaves it behind wasn't calculated.", "r²SCAN+rVV10": 0.926, "r²SCAN": 0.817, "PBEsol": 0.757, "LDA": 0.85, "HSE06": 0.708}, {"member": "ZrO₂", "note": "In 2 of the 6 relaxed structures, which are marked below, a host atom lies over 1 Å from its place in the clean cell, so the defect has changed its form there. Any value that rests on them includes that change, which in so narrow a cell can take in a whole layer of oxygen. Such a layer can be half reversed, so the wall's stated distances are then only nominal, a lower form at one place may have been refused as another's, and one step's barrier isn't like for like with other defects'. At 5 of its places the flat wall was no minimum, and all or part of it moved with no barrier. A free wall's step shifts one domain by 0.6 Å against the other. The fixed cell hinders that, which favours places midway through a step. The clean barrier in this cell is 16% below that of the same wall in its narrowest cell, for equal areas. Switching carries the defect along, and a wall that leaves it behind wasn't calculated.", "r²SCAN+rVV10": 0.611, "r²SCAN": 0.52, "PBEsol": 0.502, "LDA": 0.571, "HSE06": 0.452}], "agreement": {"margin": 0.02, "all methods": {"on_each_member's_sign": {"agree": 3, "disagree": 0}, "on_each_pair's_order": {"agree": 3, "disagree": 0}}, "r²SCAN against r²SCAN+rVV10": {"on_each_member's_sign": {"agree": 3, "disagree": 0}, "on_each_pair's_order": {"agree": 3, "disagree": 0}, "mean_difference": -0.102, "mean_absolute_difference_as_percent_of_the_mean_size": 13.7, "mean_absolute_difference_in_changes_between_members_as_percent_of_their_mean_size": 5.7}, "PBEsol against r²SCAN+rVV10": {"on_each_member's_sign": {"agree": 3, "disagree": 0}, "on_each_pair's_order": {"agree": 3, "disagree": 0}, "mean_difference": -0.135, "mean_absolute_difference_as_percent_of_the_mean_size": 18.1, "mean_absolute_difference_in_changes_between_members_as_percent_of_their_mean_size": 19.0}, "LDA against r²SCAN+rVV10": {"on_each_member's_sign": {"agree": 3, "disagree": 0}, "on_each_pair's_order": {"agree": 3, "disagree": 0}, "mean_difference": -0.053, "mean_absolute_difference_as_percent_of_the_mean_size": 7.1, "mean_absolute_difference_in_changes_between_members_as_percent_of_their_mean_size": 11.4}, "HSE06 against r²SCAN+rVV10": {"on_each_member's_sign": {"agree": 3, "disagree": 0}, "on_each_pair's_order": {"agree": 3, "disagree": 0}, "mean_difference": -0.182, "mean_absolute_difference_as_percent_of_the_mean_size": 24.4, "mean_absolute_difference_in_changes_between_members_as_percent_of_their_mean_size": 18.7}}}]}